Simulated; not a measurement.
{"title": "S dissolved in Al₃Sc, between its sites and at its vacancies", "series": ["Light impurities in Al₃Sc, at Al vacancies", "Light impurities in Al₃Sc, at Sc vacancies", "Light impurities in Al₃Sc, between the sites", "S in intermetallic compounds, at vacancies", "S in intermetallic compounds, between the sites"], "method": "Plane-wave PAW DFT in VASP 6.6.1, in a neutral periodic cell of the ideal crystal, of fixed size, with no spin–orbit coupling. The supercells have no spin, though PBEsol tested the guest's main structures for a moment. The learned potentials PET-OMat-S 1.0 and PET-MAD-S 1.6 proposed structures and shaped the optimiser's steps, and give none of the values. r²SCAN relaxed them with quicker settings: a coarse 2×2×2 k-mesh, a smearing of 0.2 eV, a cutoff of 400 eV, and softer PAW datasets, some with fewer semicore shells. Those also gave the guest's force constants, by central differences with the host held still. Its final energies are single points at 500 eV, with the recommended or harder datasets, on a 5×5×5 mesh in the coarse mesh's density (Harris's energy), extrapolated from a smearing of 0.1 eV to none. For those each structure was given any symmetry that it had within 0.1 Å, and stretched to those datasets' lattice, which was relaxed at 800 eV. r²SCAN+rVV10, PBEsol and RPBE gave single points at those structures on the coarse mesh, stretched to each one's own lattice (for r²SCAN+rVV10 only to first order, by the pressure), and take r²SCAN's correction for the mesh and its force constants. Each relaxed its own gases and elements.", "search": "Each potential relaxed the guest from starts all over the crystal and within 2.8 Å of each vacancy, and shook the lowest forms. Forms with a neighbour of another element in the vacancy, and the guest at that neighbour's site, were also sought. r²SCAN screened the unlike low ones by single points, and relaxed the likeliest. A lower form can be missed, and the guest meets no other defect or guest. Twenty random cases were searched again, harder and from another seed but with the same potentials. They gave no lower interstitial, and one trap that was 0.04 eV lower. ", "definitions": "A solution energy is that of putting one guest atom in the crystal, in the lowest form found, and is positive where that costs energy. It's static unless it has the zero-point energies, of the guest and the gas alone. At a vacancy the guest may take the empty site or lie beside it, and the removed atom joins its own pure element (face-centred cubic Al; hexagonal close-packed Sc), so those energies are lower in a crystal that is poor in that element, and the sites are not for one equilibrium. A binding energy is that gained when an interstitial guest meets a vacancy that is already there. A solubility is the guests per host atom in equilibrium with 1 bar of each named gas, for an ideal gas and guests that don't meet. Above about −2 it only says how far the guest's activity must fall for the solution to be dilute, and any compound that the guest forms with the host would cap it. Values at a temperature count the guest's own harmonic vibrations and its equivalent places, but not the host's vibrations, expansion, melting or changes of phase, which can be worth a decade or two. A relaxation volume is the defect's swelling of the crystal at a fixed shape: the rise in the cell's pressure times its volume, over the bulk modulus for an even scaling of the perfect crystal. A free crystal's can differ much where the crystal is anisotropic or its atoms shift under pressure, and a small one even in sign. The strain energy is roughly what the even swelling would release, and hasn't been taken off.", "known_errors": "We found no sound measurement for this sort of guest and host, so these values are unchecked. In tests, a still finer mesh moved solution and binding energies by up to 0.07 eV (6%) in eight cases, harder datasets at 600 eV by up to 0.04 eV (1%) in six, and a self-consistent density moved five solution energies by up to 0.03 eV (1%). Seventeen metals' vacancies were within 3% of a second program's. The fine mesh's own correction can be 0.6 eV (20 to 60%), so the other methods, which borrow it, aren't wholly independent. The cell's size wasn't tested. Relaxation volumes come from the coarse mesh, and were up to 12% off for five interstitials, and probably about 20% for copper's vacancy, though one doubtful test gave 50%.", "host": {"name": "Al₃Sc", "structure": "Cu₃Au type", "space_group": "Pm-3m (221)", "r²SCAN lattice constants, Å": [4.087, 4.087, 4.087], "r²SCAN bulk modulus, under a uniform stretch with no relaxation, GPa": 92, "supercell": "108 sites, about 12 Å or more from their images", "formation energy, eV per atom": {"r²SCAN": -0.49, "r²SCAN+rVV10": -0.49, "PBEsol": -0.47, "RPBE": -0.44}, "r²SCAN mean Bader charges, e": {"Al": -0.42, "Sc": 1.25}}, "forms": {"as an interstitial": {"solution energy, eV": {"from S₂ gas": {"static": {"r²SCAN": 1.48, "r²SCAN+rVV10": 1.32, "PBEsol": 1.24, "RPBE": 1.62}, "with zero-point energies": {"r²SCAN": 1.49, "r²SCAN+rVV10": 1.33, "PBEsol": 1.26, "RPBE": 1.64}}, "from H₂S, leaving H₂": {"static": {"r²SCAN": 2.29, "r²SCAN+rVV10": 2.14, "PBEsol": 2.21, "RPBE": 2.39}, "with zero-point energies": {"r²SCAN": 2.2, "r²SCAN+rVV10": 2.04, "PBEsol": 2.11, "RPBE": 2.3}}}, "agreement": "r²SCAN, r²SCAN+rVV10, PBEsol and RPBE put the static solution energy from S₂ gas from 1.24 to 1.62 eV, a spread of 26% of r²SCAN's value.", "log₁₀ of the solubility in this form": {"under S₂": {"100 °C": {"r²SCAN": -24.4, "r²SCAN+rVV10": -22.3, "PBEsol": -21.3, "RPBE": -26.4}, "400 °C": {"r²SCAN": -15.3, "r²SCAN+rVV10": -14.2, "PBEsol": -13.6, "RPBE": -16.4}, "800 °C": {"r²SCAN": -11.1, "r²SCAN+rVV10": -10.3, "PBEsol": -10.0, "RPBE": -11.8}}, "under H₂S and H₂": {"100 °C": {"r²SCAN": -32.3, "r²SCAN+rVV10": -30.2, "PBEsol": -31.2, "RPBE": -33.7}, "400 °C": {"r²SCAN": -18.7, "r²SCAN+rVV10": -17.5, "PBEsol": -18.1, "RPBE": -19.5}, "800 °C": {"r²SCAN": -12.2, "r²SCAN+rVV10": -11.5, "PBEsol": -11.9, "RPBE": -12.7}}}, "r²SCAN's lowest form": {"form": "The guest lies 0.91 Å from the nearest site, which is one of Al. Site with no atom of its own within 0.7 Å: Al (0.9 Å from the guest). An atom of Al (2.2 Å from the guest) lies off the sites, or shares one.", "guest's nearest atoms' distances, Å": {"Al": [2.21, 2.51, 2.51, 2.51, 2.51]}, "guest's Bader charge, e": -2.11, "guest's Bader volume, Å³": 23.0, "quanta of the guest's vibrations, meV": [16, 16, 45], "relaxation volume, Å³": 22.4, "strain energy of the fixed cell, eV": 0.08, "atoms around the guest (x y z from it, Å)": "Al 0.00 0.00 -2.21; Al 0.00 -2.16 1.28; Al -2.16 0.00 1.28; Al 2.16 0.00 1.28; Al 0.00 2.16 1.28; Sc -1.96 -1.96 -0.93; Sc 1.96 -1.96 -0.93; Sc -1.96 1.96 -0.93; Sc 1.96 1.96 -0.93; Al 0.00 0.00 3.19"}}, "at the Al vacancy": {"lone vacancy's formation energy, eV": {"r²SCAN": 1.53, "r²SCAN+rVV10": 1.59, "PBEsol": 1.6, "RPBE": 1.36}, "solution energy, with the making of the vacancy, eV": {"from S₂ gas": {"static": {"r²SCAN": 0.06, "r²SCAN+rVV10": -0.12, "PBEsol": -0.31, "RPBE": 0.24}, "with zero-point energies": {"r²SCAN": 0.06, "r²SCAN+rVV10": -0.12, "PBEsol": -0.3, "RPBE": 0.24}}, "from H₂S, leaving H₂": {"static": {"r²SCAN": 0.87, "r²SCAN+rVV10": 0.69, "PBEsol": 0.66, "RPBE": 1.01}, "with zero-point energies": {"r²SCAN": 0.77, "r²SCAN+rVV10": 0.59, "PBEsol": 0.56, "RPBE": 0.91}}}, "binding energy, eV": {"static": {"r²SCAN": 2.96, "r²SCAN+rVV10": 3.04, "PBEsol": 3.14, "RPBE": 2.75}, "with zero-point energies": {"r²SCAN": 2.96, "r²SCAN+rVV10": 3.05, "PBEsol": 3.15, "RPBE": 2.76}}, "agreement": "r²SCAN, r²SCAN+rVV10, PBEsol and RPBE put the static binding energy from 2.75 to 3.14 eV, a spread of 13% of r²SCAN's value.", "log₁₀ of the vacancies per host atom that would trap half of the guests": {"100 °C": {"r²SCAN": -40.3, "r²SCAN+rVV10": -41.4, "PBEsol": -42.8, "RPBE": -37.5}, "400 °C": {"r²SCAN": -22.5, "r²SCAN+rVV10": -23.1, "PBEsol": -23.9, "RPBE": -20.9}, "800 °C": {"r²SCAN": -14.2, "r²SCAN+rVV10": -14.6, "PBEsol": -15.1, "RPBE": -13.3}}, "in r²SCAN": {"form": "The guest is on a site of Al, 0.56 Å from its centre.", "guest's nearest atoms' distances, Å": {"Al": [2.61, 2.61, 2.61, 2.61, 3.37, 3.37, 3.37, 3.37], "Sc": [2.84, 2.84, 2.84, 2.84]}, "guest's Bader charge, e": -1.72, "guest's Bader volume, Å³": 23.4, "quanta of the guest's vibrations, meV": [18, 18, 23], "relaxation volume, Å³": 2.4, "strain energy of the fixed cell, eV": 0.0, "atoms around the guest (x y z from it, Å)": "Al 0.00 -2.07 -1.58; Al -2.07 0.00 -1.58; Al 2.07 0.00 -1.58; Al 0.00 2.07 -1.58; Sc -1.97 -1.97 0.56; Sc 1.97 -1.97 0.56; Sc -1.97 1.97 0.56; Sc 1.97 1.97 0.56; Al 0.00 -2.06 2.67; Al -2.06 0.00 2.67; Al 2.06 0.00 2.67; Al 0.00 2.06 2.67"}}, "at the Sc vacancy": {"lone vacancy's formation energy, eV": {"r²SCAN": 2.48, "r²SCAN+rVV10": 2.55, "PBEsol": 2.49, "RPBE": 2.18}, "solution energy, with the making of the vacancy, eV": {"from S₂ gas": {"static": {"r²SCAN": 2.17, "r²SCAN+rVV10": 2.04, "PBEsol": 1.75, "RPBE": 2.08}, "with zero-point energies": {"r²SCAN": 2.2, "r²SCAN+rVV10": 2.07, "PBEsol": 1.77, "RPBE": 2.11}}, "from H₂S, leaving H₂": {"static": {"r²SCAN": 2.99, "r²SCAN+rVV10": 2.86, "PBEsol": 2.72, "RPBE": 2.86}, "with zero-point energies": {"r²SCAN": 2.9, "r²SCAN+rVV10": 2.77, "PBEsol": 2.63, "RPBE": 2.77}}}, "binding energy, eV": {"static": {"r²SCAN": 1.79, "r²SCAN+rVV10": 1.83, "PBEsol": 1.98, "RPBE": 1.71}, "with zero-point energies": {"r²SCAN": 1.78, "r²SCAN+rVV10": 1.82, "PBEsol": 1.98, "RPBE": 1.71}}, "agreement": "r²SCAN, r²SCAN+rVV10, PBEsol and RPBE put the static binding energy from 1.71 to 1.98 eV, a spread of 15% of r²SCAN's value.", "log₁₀ of the vacancies per host atom that would trap half of the guests": {"100 °C": {"r²SCAN": -24.4, "r²SCAN+rVV10": -24.9, "PBEsol": -27.0, "RPBE": -23.4}, "400 °C": {"r²SCAN": -13.7, "r²SCAN+rVV10": -14.0, "PBEsol": -15.1, "RPBE": -13.1}, "800 °C": {"r²SCAN": -8.7, "r²SCAN+rVV10": -8.9, "PBEsol": -9.6, "RPBE": -8.3}}, "in r²SCAN": {"form": "The guest lies 1.24 Å from the nearest site, which is one of Sc. Site with no atom of its own within 0.7 Å: Sc (1.2 Å from the guest).", "guest's nearest atoms' distances, Å": {"Al": [2.35, 2.35, 2.35, 2.35], "Sc": [2.83]}, "guest's Bader charge, e": -2.03, "guest's Bader volume, Å³": 24.3, "quanta of the guest's vibrations, meV": [26, 31, 31], "relaxation volume, Å³": 6.4, "strain energy of the fixed cell, eV": 0.01, "atoms around the guest (x y z from it, Å)": "Al 2.21 -0.79 0.00; Al -2.21 -0.79 0.00; Al 0.00 -0.79 2.21; Al 0.00 -0.79 -2.21; Sc 0.00 -2.83 0.00; Al 2.05 1.26 2.05; Al -2.05 1.26 2.05; Al 2.05 1.26 -2.05; Al -2.05 1.26 -2.05"}}}, "run_times": ["a perfect crystal, relaxed in r²SCAN in VASP, 4 runs (1 to 4 atoms): 45 to 265 s each on 32 vCPUs (AMD EPYC).", "a perfect crystal, relaxed in PBEsol in VASP, 3 runs (1 to 4 atoms): 27 to 106 s each on 32 vCPUs (AMD EPYC).", "a perfect crystal, relaxed in RPBE in VASP, 3 runs (1 to 4 atoms): 27 to 97 s each on 32 vCPUs (AMD EPYC).", "a perfect crystal, relaxed in r²SCAN+rVV10 in VASP, 3 runs (1 to 4 atoms): 52 to 306 s each on 32 vCPUs (AMD EPYC).", "a reference gas, relaxed in r²SCAN in VASP, with its vibrations, 3 runs (2 to 3 atoms): 197 to 384 s each on 16 vCPUs (AMD EPYC).", "a reference gas, relaxed in PBEsol in VASP, with its vibrations, 3 runs (2 to 3 atoms): 159 to 232 s each on 16 vCPUs (AMD EPYC).", "a reference gas, relaxed in RPBE in VASP, with its vibrations, 3 runs (2 to 3 atoms): 90 to 222 s each on 16 vCPUs (AMD EPYC, Intel Xeon).", "a reference gas, relaxed in r²SCAN+rVV10 in VASP, with its vibrations, 3 runs (2 to 3 atoms): 550 to 1,131 s each on 16 vCPUs (AMD EPYC, Intel Xeon).", "single points in r²SCAN and r²SCAN+rVV10 in VASP, with Bader charges by critic2, and r²SCAN's levels on the fine mesh, 7 runs (107 to 109 atoms): 1,642 to 3,202 s each on 32 vCPUs (AMD EPYC, Intel Xeon).", "a PBEsol single point in VASP, on the coarse mesh, 7 runs (107 to 109 atoms): 285 to 492 s each on 16 vCPUs (AMD EPYC, Intel Xeon).", "a RPBE single point in VASP, on the coarse mesh, 7 runs (107 to 109 atoms): 417 to 884 s each on 16 vCPUs (AMD EPYC).", "a search for forms and paths with the learned potential PET-OMat-S 1.0, which only proposes structures (109 atoms): 336 s on 8 vCPUs (Intel Xeon).", "a search for forms and paths with the learned potential PET-MAD-S 1.6, which only proposes structures (109 atoms): 661 s on 8 vCPUs (Intel Xeon).", "the choice of the next runs, with any further paths from the learned potential PET-OMat-S 1.0, 5 runs: 2 to 135 s each on 4 vCPUs (AMD EPYC, Intel Xeon).", "a r²SCAN single point in VASP, to screen a proposed structure, 14 runs (107 to 109 atoms): 237 to 1,937 s each on 16 vCPUs (AMD EPYC, Intel Xeon).", "a r²SCAN relaxation in VASP, with the guest's force constants, 5 runs (108 to 109 atoms): 1,818 to 2,695 s each on 32 vCPUs (AMD EPYC).", "a r²SCAN search for a saddle in VASP, with the guest's force constants and a descent to its ends (109 atoms): 3,127 s on 32 vCPUs (AMD EPYC).", "PBEsol single points in VASP, with and without spin, 4 runs (108 to 109 atoms): 674 to 1,450 s each on 16 vCPUs (AMD EPYC, Intel Xeon).", "a search for single sites' forms with the learned potential PET-MAD-S 1.6, which only proposes structures, 2 runs (107 atoms): 406 to 412 s each on 4 vCPUs (AMD EPYC).", "a search for single sites' forms with the learned potential PET-OMat-S 1.0, which only proposes structures, 2 runs (107 atoms): 220 to 235 s each on 4 vCPUs (AMD EPYC).", "a r²SCAN relaxation in VASP, 2 runs (107 atoms): 782 to 857 s each on 32 vCPUs (AMD EPYC).", "a search for the guest's forms at a vacancy with the learned potential PET-OMat-S 1.0, which only proposes structures, 4 runs (108 atoms): 102 to 173 s each on 8 vCPUs (AMD EPYC).", "a search for the guest's forms at a vacancy with the learned potential PET-MAD-S 1.6, which only proposes structures, 2 runs (108 atoms): 280 to 391 s each on 8 vCPUs (AMD EPYC)."]}